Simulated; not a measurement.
{"material": "Pbcn V₂C(010) on R-3m B(10-11)", "family": "metals on semiconductors and insulators", "design": {"substrate": "B", "film": "V2C", "fit": 1}, "method": "One abrupt interface between two stoichiometric slabs in vacuum, at 0 K, with the film strained to the substrate. Indices are on the axes of each space group's standard setting. Each crystal was relaxed beforehand in r²SCAN+rVV10 in VASP. The learned potential PET-MAD ranked its faces and endings, and with D3 chose the arrangement, and but for magnetic metals and some other magnets set the film's thinning and inner displacements and each slab's far face, which DFT holds as they are. r²SCAN+rVV10 in our DFT code (PAW, 480 eV, dipole correction) relaxed up to 6 Å on each side of the interface, and the same atoms of each slab alone, for up to three pairs of endings. The values are those of the pair with the highest work of separation less the cost of its two cuts, which is the potential's less what the bare slabs gain in DFT. Band edges are those of the unstrained bulk crystals in HSE06, plus any spin–orbit shift from r²SCAN in VASP, lined up by the atoms' potentials in each slab's middle, and followed to the interface along any field there.", "check_against_measurements": {"summary": "The barriers were compared with published measurements on 249 pairs, whatever face was measured and with a pair's two barriers related by its measured gap, and were 0.45 eV off for electrons and 0.53 for holes (root mean square), with the largest misses on wide gaps. Their differences between two substrates under one metal beat predicting none, though for electrons only narrowly without the gaps of over 5 eV, but those between two metals on one substrate didn't: they were 0.44 eV off against 0.38, though 70% of those measured at 0.2 eV or more had the right sign. The works were compared with those of 62 pairs, mostly from liquid drops on ceramics or glass and then raised by 28% (the median by which the solid metals' calculated surface energies exceed their liquids' measured surface tensions), and were 0.76 J/m² too high on average, most of all on nitrides, SiC and diamond, and their differences were worse than predicting none (1.04 against 0.54 J/m²). The dipole is unchecked. Where two metals' barriers were calculated to differ by 0.65 eV or more, the measured difference was typically a third of that, so a ranking of metals is the calculation's, and may not hold in real contacts. The 25 electron barriers that were calculated at 0.6 eV or less, with 1.5 eV or more for holes, were 0.5 eV too low on average. About a fifth of the library was added after this comparison: most of its magnets, ordered alloys and semimetals, every crystal of over 24 atoms, and those with Pr, Nd or a noble gas. Eleven electron barriers with those metals, seven of them Cr's, were then 0.77 eV off, or 0.43 without Cr on BN, which was 2.2 eV too low. Three more were stopped unfinished.", "properties": {"electron barrier": {"bar": "missed, with an error in a change of substrate of 0.63 eV, against a bar of 0.40 and 1.31 for predicting no change", "least_change_taken_as_resolved": "0.65 eV"}, "hole barrier": {"bar": "missed, with an error in a change of substrate of 0.80 eV, against a bar of 0.40 and 1.71 for predicting no change", "least_change_taken_as_resolved": "0.8 eV"}}, "failed": {"a barrier's change between two metals on one substrate": "an error of 0.44 eV, against a bar of 0.40 and 0.38 for predicting no change", "work of separation": "an error in a change of 1.04 J/m², against a bar of 0.45 and 0.54 for predicting no change"}}, "known_limit": "Against measurements of liquid metals on crystals with a gap, this method's works of separation did worse than predicting no change. They are those of ideal, clean faces, and can be many times the measured ones, above all on diamond, SiC and nitrides. Our DFT code often warns that a k-mesh, which is shifted off Γ, lacks the crystal's symmetry. For 107 bulk crystals with that warning, the HSE06 gaps were within 0.1 eV of VASP's. Its effect on the slabs is untested.", "warnings": ["Nothing tests how far the two crystals would react in time, or whether this interface could be grown. Other faces, endings or oxygen contents can give very different values."], "caution": "Some of these results are doubtful; see the notes after them.", "substrate": {"formula": "B", "space_group": "R-3m", "lattice_lengths_A": [4.896, 4.896, 12.508], "face": "(10-11)", "cells_in_the_ending": 1, "outer_planes_before_relaxing": "B₂, B₂ at 0.6 Å, B₄ at 1.5 Å, B₂ at 2.4 Å", "hse06_gap_eV": 2.05, "r2scan_rvv10_gap_without_spin_orbit_coupling_eV": 1.59, "spin_orbit_coupling_included": false, "bare_ionisation_energy_eV": 5.66, "bare_electron_affinity_eV": 3.61}, "film": {"formula": "V2C", "space_group": "Pbcn", "lattice_lengths_A": [4.504, 5.737, 4.997], "face": "(010)", "cells_in_the_ending": 1, "outer_planes_before_relaxing": "V₂C, V₂C at 1.4 Å, V₂C at 2.9 Å", "on_the_relaxed_bare_face": "each element's outermost atom lies at a depth of 0.0 Å for C and 0.0 Å for V", "note": "The lattice lengths are the unstrained crystal's, and the bare levels the strained film's.", "bare_work_function_eV": 3.72}, "fit": "2 cells of V₂C(010) on 2 of B(10-11), with [001] along [1-210], in 43.1 Å² and 156 atoms; the film is strained by −2.0% and −2.2% in the plane and +1.6% along its normal", "values": {"electron_barrier_eV": 1.44, "hole_barrier_eV": 0.61, "work_of_separation_J_per_m2": 5.0, "shortest_distance_across_A": 1.54, "interface_dipole_eV": -1.33}, "standard_errors": {"work_of_separation_J_per_m2": 0.06, "electron_barrier_eV": 0.12, "hole_barrier_eV": 0.12, "interface_dipole_eV": 0.18, "shortest_distance_across_A": 0.02}, "definitions": {"electron_barrier_eV": "The substrate's conduction edge less the Fermi level.", "hole_barrier_eV": "The Fermi level less the substrate's valence edge.", "work_of_separation_J_per_m2": "The energy to part the interface into two relaxed slabs, with the film still strained.", "shortest_distance_across_A": "The shortest distance between an atom of the substrate and one of the film.", "interface_dipole_eV": "How far joining raises the film's levels against the substrate's, from where a common vacuum level puts them.", "standard_errors": "Rough allowances for tied endings, a field in a slab, charge in r²SCAN's bands or a semimetal's gap on the k-mesh. They aren't statistical, and leave out the method's own error."}, "search": ["the learned potential PET-MAD, with D3's dispersion, relaxed 32 placings of 2 pairs of endings, and has a work of separation of 5.01 J/m² for this one", "B ends, before relaxing and in one cell of its face, in B₂, B₂ at 0.6 Å, B₄ at 1.5 Å, B₂ at 2.4 Å", "V₂C ends, before relaxing and in one cell of its face, in V₂C, V₂C at 1.4 Å, V₂C at 2.9 Å"], "other_endings": ["in the same DFT with V₂C ending in V₂C, V₂C at 1.5 Å, V₂C at 2.9 Å, which ranks 0.09 J/m² behind: electron barrier 1.19 eV, hole barrier 0.86 eV, dipole −0.97 eV and work of separation 4.87 J/m², with a bare work function of 3.83 eV for V₂C and C–B nearest across (its joined cell's furthest atom, of B, moved 2.49 Å; less sure, for a field in a slab, states deep in a bare slab's gap, a rearranged joined cell, a rearranged bare slab and the start of a reaction or of mixing)", "another pair of endings ties with the first, in this ranking or in the potential's alone, so its values could have come first"], "bonding": "shortest distance across 1.54 Å (C–B, the film's atom first); contacts within 1.17 times their covalent radii and 0.7 Å of both atoms' shortest: C–B 7.0 per nm² at 1.54–1.61 Å, V–B 37.1 per nm² at 2.07–2.73 Å", "structure": {"cell_A": [[4.896, 0.0, 0.0], [0.0, 8.805, 0.0], [0.0, 0.0, 43.2]], "symbols": "B B B B B B B B B B B B B B B B B B B B B B B B B B B B B B B B B B B B B B B B B B B B B B B B B B B B B B B B B B B B B B B B B B B B B B B B B B B B B B B B B B B B B B B B B B B B B B B B C V V V V C C V V V V C C V V V V C C V V V V C C V V V V C C V V V V C C V V V V C C V V V V C C V V V V C C V V V V C", "substrate_atoms": 96, "positions_from_the_learned_potential_A": [[2.45, 1.08, 7.12], [2.45, 2.67, 7.17], [0.9, 1.88, 7.56], [4.0, 1.88, 7.56], [1.56, 0.41, 8.42], [3.34, 0.41, 8.42], [3.32, 3.31, 8.49], [1.57, 3.31, 8.49], [3.89, 1.84, 9.35], [1.01, 1.84, 9.35], [2.45, 0.91, 9.84], [2.45, 2.69, 9.92], [0.0, 2.36, 10.96], [0.0, 4.17, 11.05], [3.45, 3.22, 11.54], [1.44, 3.22, 11.54], [4.03, 1.75, 12.38], [0.87, 1.75, 12.38], [3.32, 0.25, 12.46], [1.58, 0.25, 12.46], [1.44, 3.18, 13.31], [3.45, 3.18, 13.31], [0.0, 2.24, 13.81], [4.9, 4.02, 13.9], [2.45, 3.74, 14.96], [4.9, 1.12, 15.05], [3.45, 0.18, 15.55], [1.44, 0.18, 15.55], [1.58, 3.11, 16.4], [3.32, 3.11, 16.4], [0.87, 1.61, 16.48], [4.03, 1.61, 16.48], [1.44, 0.14, 17.32], [3.45, 0.14, 17.32], [2.45, 3.6, 17.81], [0.0, 1.0, 17.9], [2.43, 0.68, 18.95], [2.46, 2.5, 19.05], [0.97, 1.55, 19.48], [3.85, 1.56, 19.57], [1.54, 0.04, 20.36], [3.27, 0.07, 20.42], [3.27, 2.99, 20.56], [1.56, 2.94, 20.42], [3.82, 1.51, 21.33], [0.94, 1.5, 21.2], [2.27, 0.57, 21.78], [0.03, 1.96, 22.58], [0.0, 5.48, 7.12], [0.0, 7.08, 7.17], [3.34, 6.28, 7.56], [1.55, 6.28, 7.56], [4.01, 4.81, 8.42], [0.89, 4.81, 8.42], [0.88, 7.72, 8.49], [4.02, 7.72, 8.49], [1.44, 6.24, 9.35], [3.46, 6.24, 9.35], [4.9, 5.31, 9.84], [4.9, 7.1, 9.92], [2.45, 6.77, 10.96], [2.45, 8.57, 11.05], [1.0, 7.62, 11.54], [3.89, 7.62, 11.54], [1.58, 6.16, 12.38], [3.32, 6.16, 12.38], [0.87, 4.65, 12.46], [4.03, 4.65, 12.46], [3.89, 7.58, 13.31], [1.0, 7.58, 13.31], [2.45, 6.64, 13.81], [2.45, 8.43, 13.9], [4.9, 8.14, 14.96], [2.45, 5.53, 15.05], [1.0, 4.58, 15.55], [3.89, 4.58, 15.55], [4.03, 7.52, 16.4], [0.87, 7.52, 16.4], [3.32, 6.01, 16.48], [1.58, 6.01, 16.48], [3.89, 4.54, 17.32], [1.0, 4.54, 17.32], [0.0, 8.01, 17.81], [2.45, 5.4, 17.9], [4.87, 5.06, 18.96], [4.89, 6.87, 19.01], [3.45, 5.94, 19.52], [1.42, 5.92, 19.45], [4.04, 4.5, 20.51], [0.88, 4.45, 20.32], [0.86, 7.31, 20.46], [4.01, 7.37, 20.4], [1.62, 5.82, 21.14], [3.35, 5.98, 21.25], [0.7, 4.69, 22.01], [4.67, 6.87, 21.96], [2.81, 3.51, 36.08], [1.26, 4.61, 35.96], [4.36, 6.81, 35.95], [1.93, 6.71, 34.69], [3.69, 4.71, 34.69], [0.36, 3.51, 34.61], [2.81, 5.71, 33.16], [4.4, 6.87, 33.12], [1.22, 4.56, 33.11], [3.67, 4.57, 31.76], [1.95, 6.85, 31.76], [0.36, 5.71, 31.71], [2.81, 3.51, 30.26], [1.22, 4.65, 30.22], [4.39, 6.78, 30.22], [1.95, 6.78, 28.85], [3.67, 4.66, 28.85], [0.36, 3.51, 28.81], [2.8, 5.71, 27.37], [4.39, 6.86, 27.32], [1.21, 4.56, 27.31], [3.65, 4.59, 25.97], [1.92, 6.86, 25.97], [0.35, 5.7, 25.92], [2.81, 3.53, 24.43], [1.23, 4.66, 24.4], [4.3, 6.69, 24.43], [1.92, 6.78, 22.99], [3.59, 4.69, 23.0], [0.35, 3.51, 22.99], [2.81, 7.91, 36.08], [1.26, 0.21, 35.96], [4.36, 2.41, 35.95], [1.93, 2.31, 34.69], [3.69, 0.31, 34.69], [0.36, 7.91, 34.61], [2.81, 1.31, 33.16], [4.4, 2.46, 33.12], [1.22, 0.16, 33.11], [3.67, 0.17, 31.76], [1.95, 2.45, 31.76], [0.36, 1.31, 31.71], [2.81, 7.92, 30.26], [1.22, 0.25, 30.22], [4.39, 2.37, 30.22], [1.95, 2.37, 28.85], [3.67, 0.25, 28.85], [0.36, 7.92, 28.81], [2.81, 1.32, 27.37], [4.41, 2.44, 27.32], [1.22, 0.17, 27.3], [3.67, 0.17, 25.97], [1.98, 2.46, 25.94], [0.39, 1.3, 25.89], [2.74, 7.89, 24.5], [1.19, 0.28, 24.29], [4.44, 2.48, 24.53], [2.15, 2.51, 22.72], [3.67, 0.26, 23.24], [0.27, 7.84, 23.07]], "relaxed_positions_A": [[2.45, 1.08, 7.12], [2.45, 2.67, 7.17], [0.9, 1.88, 7.56], [4.0, 1.88, 7.56], [1.56, 0.41, 8.42], [3.34, 0.41, 8.42], [3.32, 3.31, 8.49], [1.57, 3.31, 8.49], [3.89, 1.84, 9.35], [1.01, 1.84, 9.35], [2.45, 0.91, 9.84], [2.45, 2.69, 9.92], [0.0, 2.36, 10.96], [0.0, 4.17, 11.05], [3.45, 3.22, 11.54], [1.44, 3.22, 11.54], [4.03, 1.75, 12.38], [0.87, 1.75, 12.38], [3.32, 0.25, 12.46], [1.58, 0.25, 12.46], [1.44, 3.18, 13.31], [3.45, 3.18, 13.31], [0.0, 2.24, 13.81], [4.9, 4.02, 13.9], [2.45, 3.74, 14.96], [4.9, 1.12, 15.05], [3.45, 0.18, 15.55], [1.44, 0.18, 15.55], [1.58, 3.11, 16.4], [3.32, 3.11, 16.4], [0.87, 1.61, 16.48], [4.03, 1.61, 16.48], [1.44, 0.14, 17.32], [3.45, 0.14, 17.32], [2.46, 3.61, 17.83], [0.0, 0.98, 17.92], [2.45, 0.73, 18.97], [2.48, 2.53, 19.09], [0.99, 1.57, 19.52], [3.89, 1.58, 19.6], [1.57, 0.07, 20.36], [3.31, 0.08, 20.43], [3.3, 3.0, 20.59], [1.57, 2.97, 20.48], [3.85, 1.51, 21.36], [0.96, 1.49, 21.24], [2.3, 0.5, 21.84], [0.05, 2.0, 22.61], [0.0, 5.48, 7.12], [0.0, 7.08, 7.17], [3.34, 6.28, 7.56], [1.55, 6.28, 7.56], [4.01, 4.81, 8.42], [0.89, 4.81, 8.42], [0.88, 7.72, 8.49], [4.02, 7.72, 8.49], [1.44, 6.24, 9.35], [3.46, 6.24, 9.35], [4.9, 5.31, 9.84], [4.9, 7.1, 9.92], [2.45, 6.77, 10.96], [2.45, 8.57, 11.05], [1.0, 7.62, 11.54], [3.89, 7.62, 11.54], [1.58, 6.16, 12.38], [3.32, 6.16, 12.38], [0.87, 4.65, 12.46], [4.03, 4.65, 12.46], [3.89, 7.58, 13.31], [1.0, 7.58, 13.31], [2.45, 6.64, 13.81], [2.45, 8.43, 13.9], [4.9, 8.14, 14.96], [2.45, 5.53, 15.05], [1.0, 4.58, 15.55], [3.89, 4.58, 15.55], [4.03, 7.52, 16.4], [0.87, 7.52, 16.4], [3.32, 6.01, 16.48], [1.58, 6.01, 16.48], [3.89, 4.54, 17.32], [1.0, 4.54, 17.32], [-0.0, 8.0, 17.82], [2.44, 5.39, 17.92], [4.86, 5.07, 19.03], [4.88, 6.87, 19.03], [3.44, 5.95, 19.58], [1.43, 5.92, 19.5], [4.01, 4.53, 20.53], [0.88, 4.49, 20.45], [0.88, 7.36, 20.42], [4.04, 7.4, 20.44], [1.61, 5.92, 21.2], [3.41, 6.02, 21.35], [1.21, 4.63, 22.29], [4.81, 6.93, 21.97], [2.93, 3.46, 36.18], [1.39, 4.56, 36.06], [4.48, 6.76, 36.06], [2.05, 6.66, 34.8], [3.81, 4.66, 34.8], [0.49, 3.46, 34.72], [2.93, 5.66, 33.26], [4.52, 6.81, 33.22], [1.35, 4.51, 33.22], [3.79, 4.52, 31.87], [2.08, 6.8, 31.87], [0.48, 5.66, 31.82], [2.93, 3.46, 30.37], [1.35, 4.6, 30.33], [4.52, 6.72, 30.32], [2.07, 6.72, 28.96], [3.8, 4.6, 28.96], [0.48, 3.46, 28.92], [2.92, 5.66, 27.46], [4.52, 6.81, 27.41], [1.32, 4.51, 27.39], [3.77, 4.53, 26.06], [2.05, 6.82, 26.07], [0.47, 5.67, 26.0], [2.96, 3.49, 24.5], [1.35, 4.6, 24.51], [4.42, 6.67, 24.5], [1.96, 6.72, 23.12], [3.77, 4.64, 23.06], [0.48, 3.49, 23.05], [2.93, 7.86, 36.18], [1.39, 0.16, 36.06], [4.48, 2.36, 36.06], [2.05, 2.26, 34.8], [3.81, 0.26, 34.8], [0.49, 7.86, 34.72], [2.93, 1.26, 33.26], [4.52, 2.41, 33.22], [1.35, 0.11, 33.22], [3.79, 0.12, 31.87], [2.08, 2.4, 31.87], [0.48, 1.26, 31.82], [2.93, 7.87, 30.37], [1.35, 0.2, 30.33], [4.52, 2.32, 30.32], [2.07, 2.32, 28.96], [3.8, 0.2, 28.96], [0.48, 7.86, 28.92], [2.94, 1.26, 27.46], [4.55, 2.4, 27.4], [1.34, 0.11, 27.39], [3.79, 0.11, 26.05], [2.13, 2.41, 26.02], [0.53, 1.25, 25.98], [2.86, 7.85, 24.56], [1.31, 0.24, 24.37], [4.59, 2.42, 24.61], [2.22, 2.48, 22.8], [3.74, 0.26, 23.31], [0.35, 7.86, 23.13]], "largest_force_eV_per_A": 0.055}, "notes_on_the_results": {"warnings": ["Alone, the slab of B has states deep in its gap, as a face that isn't fully reconstructed does. Its bare levels, the dipole and the work may therefore be far from a real surface's, and so may the line-up where the crystals hardly bond.", "The joined cell has rearranged, moving an atom of B in B by 2.6 Å, and another search could end elsewhere.", "The crystals have begun to react or mix, and the values include that. These atoms have lost at least half of their shortest bonds to their own crystal, and are bonded to the other: 2 B of B (from B to C).", "Alone, the slab of B has rearranged, moving an atom of B by 1.9 Å. Its bare levels are that slab's, and the work is measured against it."]}, "run_times": ["structure search with the learned potential PET-MAD and D3 (156 atoms): 390 s on 16 vCPUs (AMD EPYC).", "r²SCAN+rVV10 potentials and edges of a bulk crystal in our DFT code (12 atoms): 4 s on 16 vCPUs (AMD EPYC).", "HSE06 band edges of a bulk crystal in our DFT code (12 atoms): 7 s on 16 vCPUs (Intel Xeon).", "r²SCAN+rVV10 relaxation of a slab in our DFT code, 5 runs (60 to 156 atoms): 89 to 1,345 s each on 16 vCPUs (Intel Xeon).", "r²SCAN+rVV10 single point of a slab in our DFT code, 5 runs (60 to 156 atoms): 85 to 610 s each on 16 vCPUs (Intel Xeon)."]}